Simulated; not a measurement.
{"material": "Fm-3m LaH₂(111) on Pna2₁ BeSiN₂(010)", "family": "metals on semiconductors and insulators", "design": {"substrate": "BeSiN2", "film": "LaH2", "fit": 1}, "method": "One abrupt interface between two stoichiometric slabs in vacuum, at 0 K, with the film strained to the substrate. Indices are on the axes of each space group's standard setting. Each crystal was relaxed beforehand in r²SCAN+rVV10 in VASP. The learned potential PET-MAD ranked its faces and endings, and with D3 chose the arrangement, and but for magnetic metals and some other magnets set the film's thinning and inner displacements and each slab's far face, which DFT holds as they are. r²SCAN+rVV10 in our DFT code (PAW, 480 eV, dipole correction) relaxed up to 6 Å on each side of the interface, and the same atoms of each slab alone, for up to three pairs of endings. The values are those of the pair with the highest work of separation less the cost of its two cuts, which is the potential's less what the bare slabs gain in DFT. Band edges are those of the unstrained bulk crystals in HSE06, plus any spin–orbit shift from r²SCAN in VASP, lined up by the atoms' potentials in each slab's middle, and followed to the interface along any field there.", "check_against_measurements": {"summary": "The barriers were compared with published measurements on 249 pairs, whatever face was measured and with a pair's two barriers related by its measured gap, and were 0.45 eV off for electrons and 0.53 for holes (root mean square), with the largest misses on wide gaps. Their differences between two substrates under one metal beat predicting none, though for electrons only narrowly without the gaps of over 5 eV, but those between two metals on one substrate didn't: they were 0.44 eV off against 0.38, though 70% of those measured at 0.2 eV or more had the right sign. The works were compared with those of 62 pairs, mostly from liquid drops on ceramics or glass and then raised by 28% (the median by which the solid metals' calculated surface energies exceed their liquids' measured surface tensions), and were 0.76 J/m² too high on average, most of all on nitrides, SiC and diamond, and their differences were worse than predicting none (1.04 against 0.54 J/m²). The dipole is unchecked. Where two metals' barriers were calculated to differ by 0.65 eV or more, the measured difference was typically a third of that, so a ranking of metals is the calculation's, and may not hold in real contacts. The 25 electron barriers that were calculated at 0.6 eV or less, with 1.5 eV or more for holes, were 0.5 eV too low on average. About a fifth of the library was added after this comparison: most of its magnets, ordered alloys and semimetals, every crystal of over 24 atoms, and those with Pr, Nd or a noble gas. Eleven electron barriers with those metals, seven of them Cr's, were then 0.77 eV off, or 0.43 without Cr on BN, which was 2.2 eV too low. Three more were stopped unfinished.", "properties": {"electron barrier": {"bar": "missed, with an error in a change of substrate of 0.63 eV, against a bar of 0.40 and 1.31 for predicting no change", "least_change_taken_as_resolved": "0.65 eV"}, "hole barrier": {"bar": "missed, with an error in a change of substrate of 0.80 eV, against a bar of 0.40 and 1.71 for predicting no change", "least_change_taken_as_resolved": "0.8 eV"}}, "failed": {"a barrier's change between two metals on one substrate": "an error of 0.44 eV, against a bar of 0.40 and 0.38 for predicting no change", "work of separation": "an error in a change of 1.04 J/m², against a bar of 0.45 and 0.54 for predicting no change"}}, "known_limit": "Against measurements of liquid metals on crystals with a gap, this method's works of separation did worse than predicting no change. They are those of ideal, clean faces, and can be many times the measured ones, above all on diamond, SiC and nitrides.", "warnings": ["Nothing tests how far the two crystals would react in time, or whether this interface could be grown. Other faces, endings or oxygen contents can give very different values."], "caution": "Some of these results are doubtful; see the notes after them.", "substrate": {"formula": "BeSiN2", "space_group": "Pna2_1", "lattice_lengths_A": [4.969, 5.739, 4.672], "face": "(010)", "cells_in_the_ending": 1, "outer_planes_before_relaxing": "BeSiN₂, BeSiN₂ at 1.5 Å, BeSiN₂ at 2.9 Å", "on_the_relaxed_bare_face": "each element's outermost atom lies at a depth of 0.0 Å for N, 0.2 Å for Be and 0.2 Å for Si", "hse06_gap_eV": 6.5, "r2scan_rvv10_gap_without_spin_orbit_coupling_eV": 5.76, "spin_orbit_coupling_included": false, "bare_ionisation_energy_eV": 7.65, "bare_electron_affinity_eV": 1.14}, "film": {"formula": "LaH2", "space_group": "Fm-3m", "lattice_lengths_A": [5.651, 5.651, 5.651], "face": "(111)", "cells_in_the_ending": 1, "outer_planes_before_relaxing": "H, La at 0.8 Å, H at 1.6 Å", "on_the_relaxed_bare_face": "each element's outermost atom lies at a depth of 0.0 Å for H and 0.9 Å for La", "note": "The lattice lengths are the unstrained crystal's, and the bare levels the strained film's.", "bare_work_function_eV": 2.59}, "fit": "5 cells of LaH₂(111) on 3 of BeSiN₂(010), with [1-21] along [101], in 69.7 Å² and 204 atoms; the film is strained by +4.1% and −3.2% in the plane and +0.0% along its normal", "values": {"electron_barrier_eV": 3.0, "hole_barrier_eV": 3.5, "work_of_separation_J_per_m2": 2.16, "shortest_distance_across_A": 1.56, "interface_dipole_eV": -1.55}, "standard_errors": {"work_of_separation_J_per_m2": 0.03, "electron_barrier_eV": 0.18, "hole_barrier_eV": 0.18, "interface_dipole_eV": 0.22, "shortest_distance_across_A": 0.01}, "definitions": {"electron_barrier_eV": "The substrate's conduction edge less the Fermi level.", "hole_barrier_eV": "The Fermi level less the substrate's valence edge.", "work_of_separation_J_per_m2": "The energy to part the interface into two relaxed slabs, with the film still strained.", "shortest_distance_across_A": "The shortest distance between an atom of the substrate and one of the film.", "interface_dipole_eV": "How far joining raises the film's levels against the substrate's, from where a common vacuum level puts them.", "standard_errors": "Rough allowances for tied endings, a field in a slab, charge in r²SCAN's bands or a semimetal's gap on the k-mesh. They aren't statistical, and leave out the method's own error."}, "search": ["the learned potential PET-MAD, with D3's dispersion, relaxed 32 placings of 2 pairs of endings, and has a work of separation of 2.18 J/m² for this one", "BeSiN₂ ends, before relaxing and in one cell of its face, in BeSiN₂, BeSiN₂ at 1.5 Å, BeSiN₂ at 2.9 Å", "LaH₂ ends, before relaxing and in one cell of its face, in H, La at 0.8 Å, H at 1.6 Å"], "other_endings": ["in the same DFT with BeSiN₂ ending in another arrangement of the same planes, which ranks 0.02 J/m² behind: electron barrier 3.35 eV, hole barrier 3.15 eV, dipole −1.99 eV and work of separation 2.10 J/m², with a bare ionisation energy of 7.73 eV for BeSiN₂ and H–Si nearest across (its joined cell's furthest atom, of H, moved 1.66 Å; less sure, for a rearranged joined cell)", "another pair of endings ties with the first, in this ranking or in the potential's alone, so its values could have come first"], "bonding": "shortest distance across 1.56 Å (H–Si, the film's atom first); contacts within 1.17 times their covalent radii and 0.7 Å of both atoms' shortest: H–Si 2.9 per nm² at 1.56–1.57 Å, La–N 10.0 per nm² at 2.46–3.04 Å, La–Si 2.9 per nm² at 3.05–3.11 Å, La–Be 2.9 per nm² at 3.15–3.34 Å", "structure": {"cell_A": [[4.672, 4.969, 0.0], [-9.344, 4.969, 0.0], [0.0, 0.0, 43.2]], "symbols": "N Si Be N N Be Si N N Si Be N N Be Si N N Si Be N N Be Si N N Si Be N N Be Si N N Si Be N N Be Si N N Si Be N N Be Si N N Si Be N N Be Si N N Si Be N N Be Si N N Si Be N N Be Si N N Si Be N N Be Si N N Si Be N N Be Si N N Si Be N N Be Si N N Si Be N N Be Si N N Si Be N N Be Si N N Si Be N N Be Si N N Si Be N N Be Si N N Si Be N N Be Si N N Si Be N N Be Si N H La H H La H H La H H La H H La H H La H H La H H La H H La H H La H H La H H La H H La H H La H H La H H La H H La H H La H H La H H La H", "substrate_atoms": 144, "positions_from_the_learned_potential_A": [[-4.09, 7.86, 7.25], [-2.49, 8.02, 7.48], [-4.77, 9.31, 7.47], [-6.37, 4.52, 7.32], [-1.75, 7.01, 8.64], [-4.67, 7.01, 8.59], [-2.33, 5.39, 8.66], [-4.08, 5.34, 8.69], [-6.42, 4.59, 10.11], [-4.67, 9.51, 10.13], [-2.34, 7.87, 10.16], [-4.1, 7.87, 10.14], [-4.11, 5.39, 11.54], [-2.33, 5.38, 11.55], [-4.67, 7.03, 11.55], [-1.75, 7.06, 11.57], [-4.08, 7.85, 12.97], [-2.33, 7.88, 12.99], [-4.67, 9.53, 12.99], [-6.44, 4.55, 13.0], [-1.77, 7.03, 14.4], [-4.67, 7.04, 14.42], [-2.33, 5.39, 14.42], [-4.08, 5.36, 14.44], [-6.42, 4.58, 15.84], [-4.67, 9.52, 15.85], [-2.33, 7.86, 15.86], [-4.11, 7.88, 15.87], [-4.11, 5.39, 17.27], [-2.33, 5.38, 17.29], [-4.67, 7.03, 17.29], [-1.75, 7.06, 17.31], [-4.08, 7.85, 18.71], [-2.34, 7.88, 18.72], [-4.67, 9.53, 18.7], [-6.44, 4.54, 18.74], [-1.77, 7.04, 20.15], [-4.68, 7.05, 20.15], [-2.34, 5.4, 20.11], [-4.08, 5.38, 20.15], [-6.41, 4.58, 21.57], [-4.66, 9.51, 21.6], [-2.35, 7.89, 21.63], [-4.1, 7.89, 21.65], [-4.05, 5.4, 22.95], [-2.43, 5.64, 22.7], [-4.74, 7.03, 23.07], [-1.73, 7.03, 23.17], [0.58, 2.9, 7.25], [2.19, 3.06, 7.48], [-0.1, 4.34, 7.47], [2.97, 4.52, 7.32], [-6.42, 7.01, 8.64], [0.0, 2.04, 8.59], [-7.0, 5.39, 8.66], [-8.75, 5.34, 8.69], [2.92, 4.59, 10.11], [0.0, 4.54, 10.13], [2.33, 2.91, 10.16], [0.57, 2.9, 10.14], [-8.78, 5.39, 11.54], [-7.01, 5.38, 11.55], [0.0, 2.06, 11.55], [-6.42, 7.06, 11.57], [0.59, 2.88, 12.97], [2.34, 2.91, 12.99], [0.0, 4.56, 12.99], [2.9, 4.55, 13.0], [-6.44, 7.03, 14.4], [0.0, 2.07, 14.42], [-7.01, 5.39, 14.42], [-8.75, 5.36, 14.44], [2.93, 4.58, 15.84], [0.0, 4.55, 15.85], [2.34, 2.89, 15.86], [0.56, 2.91, 15.87], [-8.78, 5.39, 17.27], [-7.01, 5.38, 17.29], [0.0, 2.06, 17.29], [-6.42, 7.06, 17.31], [0.59, 2.88, 18.71], [2.34, 2.91, 18.71], [0.0, 4.56, 18.7], [2.91, 4.54, 18.72], [-6.44, 7.04, 20.13], [-0.01, 2.07, 20.12], [-7.01, 5.4, 20.12], [-8.75, 5.37, 20.18], [2.93, 4.59, 21.55], [-0.0, 4.57, 21.57], [2.35, 2.91, 21.58], [0.57, 2.94, 21.59], [-8.72, 5.4, 23.01], [-7.08, 5.59, 22.73], [-0.03, 2.02, 22.89], [-6.47, 7.06, 22.97], [-4.09, 2.9, 7.25], [-2.49, 3.06, 7.48], [-4.77, 4.34, 7.47], [-1.7, 4.52, 7.32], [-1.75, 2.04, 8.64], [0.0, 7.01, 8.59], [2.34, 5.39, 8.66], [0.59, 5.34, 8.69], [-1.75, 4.59, 10.11], [-4.67, 4.54, 10.13], [-2.34, 2.91, 10.16], [-4.1, 2.9, 10.14], [0.56, 5.39, 11.54], [2.34, 5.38, 11.55], [0.0, 7.03, 11.55], [-1.75, 2.09, 11.57], [-4.08, 2.88, 12.97], [-2.33, 2.91, 12.99], [-4.67, 4.56, 12.99], [-1.77, 4.55, 13.0], [-1.77, 2.06, 14.4], [0.0, 7.04, 14.42], [2.34, 5.39, 14.42], [0.59, 5.36, 14.44], [-1.75, 4.58, 15.84], [-4.67, 4.55, 15.85], [-2.33, 2.89, 15.86], [-4.11, 2.91, 15.87], [0.56, 5.39, 17.27], [2.34, 5.38, 17.29], [0.0, 7.03, 17.29], [-1.75, 2.09, 17.31], [-4.08, 2.88, 18.71], [-2.34, 2.91, 18.71], [-4.67, 4.56, 18.7], [-1.77, 4.55, 18.73], [-1.77, 2.07, 20.14], [-0.0, 7.05, 20.12], [2.35, 5.4, 20.1], [0.6, 5.37, 20.16], [-1.74, 4.6, 21.57], [-4.67, 4.58, 21.57], [-2.32, 2.92, 21.63], [-4.09, 2.95, 21.6], [0.61, 5.43, 22.95], [2.22, 5.61, 22.65], [-0.05, 7.03, 22.92], [-1.71, 2.01, 23.05], [-0.95, 7.62, 35.95], [-4.08, 4.34, 35.06], [-3.46, 2.07, 34.35], [-4.08, 4.36, 32.72], [-3.47, 2.09, 31.88], [-0.99, 7.79, 31.06], [-3.46, 2.07, 29.42], [-0.98, 7.78, 28.63], [-4.12, 4.54, 27.84], [-0.91, 7.86, 26.16], [-4.12, 4.67, 25.38], [-4.08, 2.52, 24.28], [1.85, 4.64, 35.95], [-1.27, 1.36, 35.06], [-5.33, 9.03, 34.35], [-1.28, 1.37, 32.72], [-5.34, 9.05, 31.88], [1.81, 4.8, 31.06], [-5.33, 9.03, 29.42], [1.79, 4.79, 28.63], [-1.31, 1.5, 27.89], [1.72, 4.79, 26.11], [-1.31, 1.47, 25.49], [-5.31, 9.18, 25.81], [-1.89, 3.64, 35.95], [-0.34, 5.34, 35.06], [0.28, 3.07, 34.35], [-0.34, 5.35, 32.72], [0.27, 3.08, 31.88], [-1.93, 3.81, 31.06], [0.28, 3.07, 29.42], [-1.91, 3.76, 28.63], [-0.4, 5.51, 27.83], [-1.92, 3.77, 26.12], [-0.45, 5.58, 25.42], [0.36, 2.75, 24.25], [-4.69, 6.63, 35.95], [-3.14, 8.32, 35.06], [-2.53, 6.05, 34.35], [-3.14, 8.33, 32.72], [-2.53, 6.07, 31.88], [-4.73, 6.79, 31.06], [-2.53, 6.05, 29.42], [-4.71, 6.77, 28.67], [-3.18, 8.49, 27.72], [-4.76, 6.8, 26.28], [-3.14, 8.48, 25.23], [-2.58, 6.29, 26.04], [-8.43, 5.63, 35.95], [-6.88, 7.32, 35.06], [-6.27, 5.06, 34.35], [-6.88, 7.34, 32.72], [-6.27, 5.07, 31.88], [-8.47, 5.8, 31.06], [-6.27, 5.05, 29.42], [-8.45, 5.79, 28.64], [-6.9, 7.48, 27.85], [-8.42, 5.88, 26.17], [-6.79, 7.48, 25.3], [-6.31, 5.19, 24.77]], "relaxed_positions_A": [[-4.09, 7.86, 7.25], [-2.49, 8.02, 7.48], [-4.77, 9.31, 7.47], [-6.37, 4.52, 7.32], [-1.75, 7.01, 8.64], [-4.67, 7.01, 8.59], [-2.33, 5.39, 8.66], [-4.08, 5.34, 8.69], [-6.42, 4.59, 10.11], [-4.67, 9.51, 10.13], [-2.34, 7.87, 10.16], [-4.1, 7.87, 10.14], [-4.11, 5.39, 11.54], [-2.33, 5.38, 11.55], [-4.67, 7.03, 11.55], [-1.75, 7.06, 11.57], [-4.08, 7.85, 12.97], [-2.33, 7.88, 12.99], [-4.67, 9.53, 12.99], [-6.44, 4.55, 13.0], [-1.77, 7.03, 14.4], [-4.67, 7.04, 14.42], [-2.33, 5.39, 14.42], [-4.08, 5.36, 14.44], [-6.42, 4.58, 15.84], [-4.67, 9.52, 15.85], [-2.33, 7.86, 15.86], [-4.11, 7.88, 15.87], [-4.11, 5.39, 17.27], [-2.33, 5.38, 17.29], [-4.67, 7.03, 17.29], [-1.75, 7.06, 17.31], [-4.08, 7.85, 18.71], [-2.33, 7.88, 18.73], [-4.66, 9.52, 18.73], [-6.44, 4.55, 18.74], [-1.77, 7.03, 20.15], [-4.67, 7.05, 20.18], [-2.33, 5.4, 20.13], [-4.08, 5.36, 20.16], [-6.41, 4.57, 21.58], [-4.65, 9.5, 21.64], [-2.35, 7.88, 21.69], [-4.1, 7.87, 21.66], [-4.05, 5.39, 22.96], [-2.44, 5.61, 22.75], [-4.76, 7.03, 23.11], [-1.72, 7.03, 23.13], [0.58, 2.9, 7.25], [2.19, 3.06, 7.48], [-0.1, 4.34, 7.47], [2.97, 4.52, 7.32], [-6.42, 7.01, 8.64], [0.0, 2.04, 8.59], [-7.0, 5.39, 8.66], [-8.75, 5.34, 8.69], [2.92, 4.59, 10.11], [0.0, 4.54, 10.13], [2.33, 2.91, 10.16], [0.57, 2.9, 10.14], [-8.78, 5.39, 11.54], [-7.01, 5.38, 11.55], [0.0, 2.06, 11.55], [-6.42, 7.06, 11.57], [0.59, 2.88, 12.97], [2.34, 2.91, 12.99], [0.0, 4.56, 12.99], [2.9, 4.55, 13.0], [-6.44, 7.03, 14.4], [0.0, 2.07, 14.42], [-7.01, 5.39, 14.42], [-8.75, 5.36, 14.44], [2.93, 4.58, 15.84], [0.0, 4.55, 15.85], [2.34, 2.89, 15.86], [0.56, 2.91, 15.87], [-8.78, 5.39, 17.27], [-7.01, 5.38, 17.29], [0.0, 2.06, 17.29], [-6.42, 7.06, 17.31], [0.59, 2.88, 18.71], [2.34, 2.9, 18.72], [0.01, 4.56, 18.72], [2.91, 4.54, 18.73], [-6.44, 7.03, 20.13], [0.0, 2.07, 20.14], [-7.0, 5.39, 20.16], [-8.75, 5.35, 20.19], [2.94, 4.58, 21.56], [0.01, 4.55, 21.6], [2.34, 2.9, 21.62], [0.56, 2.93, 21.59], [-8.7, 5.39, 23.02], [-7.02, 5.53, 22.9], [-0.01, 2.0, 22.92], [-6.48, 7.07, 22.97], [-4.09, 2.9, 7.25], [-2.49, 3.06, 7.48], [-4.77, 4.34, 7.47], [-1.7, 4.52, 7.32], [-1.75, 2.04, 8.64], [0.0, 7.01, 8.59], [2.34, 5.39, 8.66], [0.59, 5.34, 8.69], [-1.75, 4.59, 10.11], [-4.67, 4.54, 10.13], [-2.34, 2.91, 10.16], [-4.1, 2.9, 10.14], [0.56, 5.39, 11.54], [2.34, 5.38, 11.55], [0.0, 7.03, 11.55], [-1.75, 2.09, 11.57], [-4.08, 2.88, 12.97], [-2.33, 2.91, 12.99], [-4.67, 4.56, 12.99], [-1.77, 4.55, 13.0], [-1.77, 2.06, 14.4], [0.0, 7.04, 14.42], [2.34, 5.39, 14.42], [0.59, 5.36, 14.44], [-1.75, 4.58, 15.84], [-4.67, 4.55, 15.85], [-2.33, 2.89, 15.86], [-4.11, 2.91, 15.87], [0.56, 5.39, 17.27], [2.34, 5.38, 17.29], [0.0, 7.03, 17.29], [-1.75, 2.09, 17.31], [-4.08, 2.88, 18.71], [-2.33, 2.91, 18.72], [-4.67, 4.56, 18.72], [-1.77, 4.55, 18.73], [-1.77, 2.07, 20.14], [0.0, 7.04, 20.14], [2.35, 5.39, 20.13], [0.6, 5.36, 20.17], [-1.74, 4.59, 21.58], [-4.66, 4.56, 21.59], [-2.31, 2.9, 21.66], [-4.08, 2.93, 21.6], [0.61, 5.42, 22.98], [2.24, 5.57, 22.71], [-0.04, 7.03, 22.94], [-1.71, 2.01, 23.05], [-1.04, 7.62, 35.99], [-4.17, 4.34, 35.1], [-3.55, 2.07, 34.38], [-4.17, 4.36, 32.76], [-3.56, 2.09, 31.91], [-1.08, 7.79, 31.1], [-3.55, 2.07, 29.46], [-1.05, 7.81, 28.64], [-4.18, 4.55, 27.88], [-0.96, 7.87, 26.17], [-4.23, 4.74, 25.44], [-4.08, 2.58, 24.27], [1.76, 4.64, 35.99], [-1.36, 1.36, 35.1], [-5.42, 9.03, 34.38], [-1.36, 1.37, 32.76], [-5.43, 9.05, 31.91], [1.72, 4.8, 31.1], [-5.42, 9.03, 29.46], [1.68, 4.78, 28.66], [-1.4, 1.49, 27.95], [1.67, 4.76, 26.16], [-1.44, 1.55, 25.54], [-5.47, 9.27, 25.29], [-1.98, 3.64, 35.99], [-0.43, 5.33, 35.1], [0.19, 3.07, 34.38], [-0.43, 5.35, 32.76], [0.18, 3.08, 31.91], [-2.02, 3.81, 31.1], [0.19, 3.06, 29.46], [-2.01, 3.75, 28.68], [-0.51, 5.52, 27.86], [-2.03, 3.87, 26.13], [-0.51, 5.61, 25.48], [0.36, 2.76, 24.24], [-4.78, 6.62, 35.99], [-3.23, 8.32, 35.1], [-2.62, 6.05, 34.38], [-3.23, 8.33, 32.76], [-2.62, 6.06, 31.91], [-4.82, 6.79, 31.1], [-2.62, 6.05, 29.46], [-4.84, 6.78, 28.71], [-3.28, 8.49, 27.77], [-4.83, 6.87, 26.34], [-3.24, 8.54, 25.29], [-2.63, 6.31, 26.07], [-8.52, 5.63, 35.99], [-6.97, 7.32, 35.1], [-6.36, 5.06, 34.38], [-6.97, 7.34, 32.76], [-6.36, 5.07, 31.91], [-8.56, 5.8, 31.1], [-6.35, 5.05, 29.46], [-8.52, 5.8, 28.65], [-6.98, 7.52, 27.89], [-8.57, 5.85, 26.19], [-6.86, 7.46, 25.36], [-6.42, 5.07, 24.4]], "largest_force_eV_per_A": 0.076}, "notes_on_the_results": {"warnings": ["The joined cell has rearranged, moving an atom of H in LaH₂ by 1.5 Å, and another search could end elsewhere."]}, "run_times": ["structure search with the learned potential PET-MAD and D3 (204 atoms): 681 s on 16 vCPUs (AMD EPYC).", "r²SCAN+rVV10 potentials and edges of a bulk crystal in our DFT code (16 atoms): 6 s on 16 vCPUs (AMD EPYC).", "HSE06 band edges of a bulk crystal in our DFT code (16 atoms): 7 s on 16 vCPUs (AMD EPYC).", "r²SCAN+rVV10 relaxation of a slab in our DFT code, 5 runs (60 to 204 atoms): 49 to 722 s each on 16 vCPUs (AMD EPYC, Intel Xeon).", "r²SCAN+rVV10 single point of a slab in our DFT code, 5 runs (60 to 204 atoms): 54 to 317 s each on 16 vCPUs (AMD EPYC)."]}